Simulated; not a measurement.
{"formula": "Ca2Mn2Ge2N", "space_group": "C2/m", "property": "orbital make-up of the electronic states", "method": {"name": "r²SCAN, with Löwdin's projections of the states", "program": "our DFT code", "known_error": "In our tests on 61 crystals, our DFT code and VASP agreed within 0.05 eV on a centre and 1 point on a share nine times in ten, but another choice of orbitals often changes a share by 10 to 60% of itself, and typically moves a centre by 0.1 eV, or by 0.3 for an early metal's d and 0.7 for a metal's p."}, "notes": ["Our DFT code projects the states on free atoms' orbitals, made orthogonal by Löwdin's method, and our own script averages over energy, so counts and shares are approximate.", "A shell's centre is the mean energy of the middle 80% of its filled states, over all its element's atoms, and its marks are the means around their 10% and 90% points. Its count includes its share of the bonds, so a formally empty shell has one too.", "What a shell has below the lowest energy that is counted, as in the 2s bands of N, O and F, is left out, so its count can be short.", "Energies are from the Fermi level, and states are counted down to −12 eV, or −17 for Ge 4s. A shell may have gaps between its marks, so its centre is a mean and needn't be a level. Weight in a distant band can pull a mark far out, and the centre too.", "Densities of states are of both spins, and are converged to about 5%, except beside narrow peaks and in dips. Those at the Fermi level are averaged over about 0.1 eV, so beside a steep edge they take in its tail.", "The rest of the states lies in shells that aren't named, such as most elements' outer s, or in no orbital, as between the atoms. Most metals' empty p shells aren't projected on, so their neighbours' counts and shares take in part of that weight.", "The empty d shell of Ca is projected on for the shares, and not for the counts.", "The d shell of Ca is wide enough to take in part of the neighbours' states, so its weight at the Fermi level can be too high.", "The remaining notes are on the crystal's structure and ground state.", "r²SCAN can give a metal moments that are too large, or that the real one lacks, and can choose the wrong order."], "structure": {"cell": {"a": 11.186, "b": 3.876, "c": 7.301, "beta": 128.36}, "sites": [["Ca", "4i", 0.434, 0, 0.7185], ["Mn", "4i", 0.1957, 0, 0.0789], ["Ge", "4i", 0.1413, 0, 0.673], ["N", "2a", 0, 0, 0]], "relaxed_in": "r²SCAN", "starting_structure": "a guess, made by putting other elements into another crystal's structure, and relaxing or resizing it with learned potentials"}, "values": {"filled_shells": {"Mn 3d": {"electrons_per_atom": 5.6, "centre_eV": -2.77, "lower_mark_eV": -4.5, "upper_mark_eV": -0.8}, "Ge 4s": {"electrons_per_atom": 1.5, "centre_eV": -8.67, "lower_mark_eV": -10.1, "upper_mark_eV": -4.6}, "Ge 4p": {"electrons_per_atom": 3.6, "centre_eV": -2.45, "lower_mark_eV": -5.2, "upper_mark_eV": -0.6}, "N 2p": {"electrons_per_atom": 4.6, "centre_eV": -3.52, "lower_mark_eV": -5.0, "upper_mark_eV": -1.3}}, "states_at_the_fermi_level_per_eV_per_atom": 0.24, "mean_states_per_eV_per_atom_in_ranges_from_the_fermi_level": {"−1.5 to 0 eV": 0.56, "−0.3 to 0 eV": 0.37, "0 to 0.3 eV": 0.18, "0 to 1.5 eV": 0.33}, "shares_at_the_fermi_level_percent": {"Mn 3d": 42, "Ge 4p": 31, "Ca 3d": 14, "N 2p": 5, "Ge 4s": 2, "the rest": 6}, "states_at_the_fermi_level_per_eV_per_atom_of_its_element": {"Ca 3d": 0.12, "Mn 3d": 0.36, "Ge 4s": 0.014, "Ge 4p": 0.26, "N 2p": 0.086}}, "ground_state": {"method": "r²SCAN", "program": "our DFT code", "energy_above_hull_meV_per_atom": 0, "magnetic_order": "antiferromagnetic"}, "notes_on_the_results": {"notes": ["Within 1.5 eV of the Fermi level the density of states, per eV and atom and averaged over about 0.1 eV, is highest (0.79) at −1.20 eV. Within 1.5 eV of the Fermi level it is lowest (0.12) at +0.35 eV."]}, "run_times": {"this_property": ["Our DFT code, r²SCAN single point with density of states, 2 runs (7 atoms, 10×10×10 k-mesh, 19×19×19 k-mesh for the density of states, spin-polarised): 3.4 to 4.3 min each on 16 vCPUs (AMD EPYC).", "Of these, the runs added for the analysis of the shells (methods run: r²SCAN) used 69 vCPU-minutes.", "Of these, the runs added for the analysis of the Fermi level (methods run: r²SCAN) used 54 vCPU-minutes.", "A calculation may also rest on runs that weren't added for it."]}}